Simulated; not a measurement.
{"property": "local vibrational modes of a defect", "host": "crystalline InGaZnO₄, with Ga and Zn ordered in rows", "formula": "InGaZnO4", "defect": "an interstitial O paired with an interstitial O", "symbol": "O_i–O_i", "charge": "-2", "space_group_of_the_host": "P2/m", "series": ["Local modes of an interstitial O paired with another defect, in crystalline InGaZnO₄, with Ga and Zn ordered in rows", "Local modes of O_i–O_i in crystalline InGaZnO₄, with Ga and Zn ordered in rows, by charge", "Local modes of O_i–O_i(-2) across hosts"], "method": "Every value is calculated by DFT, and not measured, in the plane-wave PAW program VASP 6.6.1, and is in the meta-GGA r²SCAN unless it's under another method's name. The cell has 168 sites, on the lattice of r²SCAN in our DFT code, with one mean-value k-point, a cutoff of 500 eV and the PAW files Ga_d_GW, In_d, O_GW_new and Zn_GW. Its charge has a uniform background, and its forces no correction for that. Each run began with a rough one in PBEsol, from neutral atoms, whose mismatch in charge can set off a BRMIX warning there. The form and spin that it starts from were the lowest at this charge in HSE06, in a search of many sites, shapes and spins in our DFT code, on an earlier build, in which this charge is stable for some Fermi levels. That leaves out states whose carrier spreads into the host's bands. Such a search misses a lower form in about 4% of cases. r²SCAN relaxed that start, and moved each light atom (O#2 and O#1) by ±0.02 Å along three axes. The other force constants began as the perfect supercell's in r²SCAN, with guessed springs for new bonds. Those that a local mode needs were then calculated, by further moves along it, until at least 95% of it lay along calculated moves. That analysis is by our own code. To compare methods, the GGAs PBEsol and RPBE were each set to relax the defect in that cell, and to move it there along the highest of those modes, up to three (only the highest of a degenerate set), allowing for a small change in their shape. All keep that one lattice. Each method's own would change its values. There is no dispersion term, spin–orbit coupling, temperature or zero-point expansion of the lattice.", "lab_check": "For modes of heavier atoms, r²SCAN passed a check against 45 measured lines in semiconductors, with none in an oxide. It found no mode for one. Its harmonic values of the rest were 2.0% off on average and 9% at worst, and its changes between defects in one host were 8% off, with the right sign in 269 of the 270 that were over 3%. HSE06 was about 2% off, and PBEsol and RPBE 3 to 4% too low. Over both H and heavier atoms, 45 isotope shifts were 4.6% off. Most of the measured lines were read in abstracts, reviews and tables, and no mode in a gap of the host's bands was among them.", "known_error": "Most defects' modes in such crystals differ by under 3% between this cell and a smaller one. But among those for which the smaller was given up, as here, they differed by up to 15%, and no cell larger than this one was tried. Harder PAW files at 950 eV changed 115 defects' modes by 0.5% on average and 7% at most. Moving every atom changed three defects' by at most 0.2%. A mode near a band's edge can count as local in one cell and not in another, and one can be missed if it's weakly localised, above all in a gap, or if it lies mostly on a displaced neighbour. Under 1,000 cm⁻¹ HSE06's values, which come from its forces, are now and then rough. ", "definitions": "A local mode here lies outside the perfect crystal's phonon bands (over 1% above their top, or in a gap and 2.5% clear of them), and has at least 30% of its kinetic energy on the light atoms and their neighbours. The defect's other atoms may have modes of their own, which are given apart, and only where they were calculated and lie over 2% above the bands. The point group is that of the atoms within about 3 Å of the defect, to 0.05 Å. Modes that it makes degenerate are given as one, at their mean, since the cell's shape and its k-points can split them, and can lower the point group too. Wavenumbers are harmonic unless they're called anharmonic, and are for each element's commonest isotope. Whether a mode shows in infrared absorption or Raman scattering isn't calculated. A light atom's force constants and own wavenumbers are with every other atom held, along its three principal axes, and aren't lines of a spectrum. Its quartiles are those of the wavenumbers among which its kinetic energy along that axis is shared once all atoms move. Inside the host's bands these are rough, since they rest mostly on the perfect crystal's force constants, and are no sharp lines. A small v is a vacancy.", "notes": ["In the search r²SCAN preferred a somewhat different structure, so in r²SCAN this one may be metastable.", "In the run with a net spin of 2 μB the energy stopped changing before the density was self-consistent, so that energy is rough.", "A smaller cell, of 84 sites, was tried first and given up. A light atom's bond came out 3.7% off the search's.", "In a cell of 84 sites with one k-point its structure, its electrons or its highest mode changed, so the methods aren't compared there, and HSE06 wasn't run.", "Its values may then still depend on the cell's size and the k-points."], "structure_in_r²SCAN": {"shape": "One O lies between the sites, with 2 Ga at 1.84 to 1.85 Å and 1 Zn at 1.95 Å. One O lies 0.96 Å from a 4-fold site of O, with 1 O at 1.50 Å, 1 Ga at 1.91 Å and 2 Zn at 2.09 to 2.20 Å. Those two atoms are 2.62 Å apart. Of the host's other atoms, these have drawn together: O–In from 3.38 to 2.49 Å. Of the host's other atoms, these have drawn apart: Ga–O from 1.89 to 2.89 Å.", "point_group": "C1", "atoms_Å": {"O#1": "0.000 0.000 0.000", "O#2": "-1.534 -1.761 -1.189", "O#3": "-2.385 -0.581 -0.827", "Ga#4": "0.202 -1.786 -0.383", "Ga#5": "-1.415 1.064 -0.538", "Zn#6": "1.624 0.933 -0.537", "Zn#7": "-1.627 -0.978 -3.124", "Zn#8": "-3.575 -2.068 -0.423", "O#9": "1.842 -1.223 -1.128", "O#10": "0.040 2.248 -1.038"}, "largest_force_left_eV/Å": 0.005}, "electrons_in_r²SCAN": {"net_spin_μB": 0, "least_gap_within_one_spin_at_the_k_point_eV": 1.85, "energies_of_other_net_spins_above_it_unrelaxed_eV": {"2 μB": 2.15}}, "top_of_the_host's_phonon_bands_in_r²SCAN": "697 cm⁻¹, from the force constants of a perfect cell of 168 sites. Those lack the long-range field of the longest longitudinal optical waves, which may lie higher, or in a gap. Without that field a gap among the optical bands can also close, and a mode in it then isn't listed.", "local_modes": [{"r²SCAN_wavenumber_cm⁻¹": 885, "degeneracy": 1, "lies": "27% above the host's phonon bands", "motion": "It mainly stretches O#3–O#2.", "shares_of_its_kinetic_energy": {"O#2": 0.51, "O#3": 0.48}, "moves_for_a_longest_of_1": {"O#2": "0.73 -0.66 -0.17", "O#3": "-0.35 0.87 0.26"}, "changes_of_bonds_with_those_moves": {"O#2–O#3": 1.92, "O#2–Ga#4": -0.64, "O#2–Zn#7": 0.13, "O#2–Zn#8": 0.67}, "isotopes_in_r²SCAN": [{"change": "¹⁸O in place of ¹⁶O at O#2 and O#1", "wavenumber_cm⁻¹": 860, "shift_cm⁻¹": -25.1}, {"change": "¹⁸O in place of ¹⁶O at O#3", "wavenumber_cm⁻¹": 861, "shift_cm⁻¹": -23.6}], "by_method_cm⁻¹": {"r²SCAN": 885, "PBEsol": 887, "RPBE": 855}, "methods'_range_as_%_of_their_mean": 3.6}, {"r²SCAN_wavenumber_cm⁻¹": 830, "degeneracy": 1, "lies": "19% above the host's phonon bands", "shares_of_its_kinetic_energy": {"O#1": 0.71, "O#9": 0.07, "O#10": 0.07, "Ga#4": 0.03}, "moves_for_a_longest_of_1": {"O#1": "-0.46 0.89 -0.01", "O#2": "-0.10 -0.01 -0.05", "O#3": "0.09 0.06 0.01", "Ga#4": "0.00 -0.09 -0.02", "Ga#5": "0.06 -0.05 0.02", "O#9": "0.29 -0.06 -0.13", "O#10": "-0.07 -0.29 0.07"}, "changes_of_bonds_with_those_moves": {"O#2–Ga#4": 0.11, "O#1–Ga#4": 1.0, "O#1–Ga#5": -0.94}, "isotopes_in_r²SCAN": [{"change": "¹⁸O in place of ¹⁶O at O#2 and O#1", "wavenumber_cm⁻¹": 797, "shift_cm⁻¹": -32.8}], "by_method_cm⁻¹": {"r²SCAN": 830, "PBEsol": 788, "RPBE": 786}, "methods'_range_as_%_of_their_mean": 5.5}], "light_atoms_in_r²SCAN": [{"atom": "O#2", "neighbours_Å": {"O#3": 1.499, "Ga#4": 1.915, "Zn#7": 2.09, "Zn#8": 2.201}, "principal_axes": [{"axis": "-0.84 0.54 0.04", "force_constant_eV/Å²": 26.5, "own_wavenumber_cm⁻¹": 671, "quartiles_cm⁻¹": [280, 670, 880]}, {"axis": "0.45 0.65 0.62", "force_constant_eV/Å²": 16.6, "own_wavenumber_cm⁻¹": 531, "quartiles_cm⁻¹": [460, 570, 600]}, {"axis": "0.31 0.53 -0.79", "force_constant_eV/Å²": 4.95, "own_wavenumber_cm⁻¹": 290, "quartiles_cm⁻¹": [230, 290, 300]}]}, {"atom": "O#1", "neighbours_Å": {"Ga#4": 1.838, "Ga#5": 1.85, "Zn#6": 1.949}, "principal_axes": [{"axis": "-0.45 0.89 -0.01", "force_constant_eV/Å²": 33.0, "own_wavenumber_cm⁻¹": 749, "quartiles_cm⁻¹": [650, 830, 830]}, {"axis": "0.89 0.45 0.04", "force_constant_eV/Å²": 19.1, "own_wavenumber_cm⁻¹": 569, "quartiles_cm⁻¹": [460, 590, 680]}, {"axis": "-0.04 -0.01 1.00", "force_constant_eV/Å²": 6.78, "own_wavenumber_cm⁻¹": 339, "quartiles_cm⁻¹": [180, 270, 400]}]}], "bonds_by_method_Å": {"O#2–O#3": {"r²SCAN": 1.499, "PBEsol": 1.482, "RPBE": 1.507}, "mean from O#1 to Ga#4 and Ga#5": {"r²SCAN": 1.844, "PBEsol": 1.851, "RPBE": 1.867}}, "host_crystal": {"primitive_cell_Å": ["6.6346 0.0248 0.0275", "-1.6479 2.8543 0.0000", "1.6985 0.9806 8.6074"], "supercell_matrices": {"168 sites": [[-2, -3, 1], [0, 3, -1], [-1, -3, -1]]}}, "run_times": ["r²SCAN relaxation, force constants and local modes, in VASP, in the small cell (86 atoms): 8,078 s on 16 vCPUs (AMD EPYC).", "r²SCAN relaxation, force constants and local modes, in VASP, in the main cell (170 atoms): 10,106 s on 32 vCPUs (AMD EPYC).", "r²SCAN relaxation and displacements, in VASP, in the small cell (86 atoms): 3,320 s on 16 vCPUs (AMD EPYC).", "PBEsol relaxation and displacements, in VASP, in the main cell (170 atoms): 5,712 s on 32 vCPUs (AMD EPYC).", "RPBE relaxation and displacements, in VASP, in the main cell (170 atoms): 4,626 s on 32 vCPUs (Intel Xeon).", "r²SCAN single point at another spin, in VASP, in the main cell (170 atoms): 724 s on 32 vCPUs (Intel Xeon)."]}